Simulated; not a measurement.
{"property": "nucleation of a metal on a surface: a small cluster, flat against heaped", "metal": "Pt", "atoms": 4, "substrate": "bare TiN(111), ending in Ti", "series": ["Pt clusters on bare TiN(111), ending in Ti, by the number of atoms", "Clusters of 4 atoms on bare TiN(111), ending in Ti, by the metal", "Clusters of 4 Pt atoms, by the substrate"], "slab": "The slab was cut from the bulk crystal, with 7 atomic layers, of which 4 are Ti. The lowest 3 are held at the bulk's places. A held layer of O covers its back. Its cell has 96 atoms. This slab's lowest state is magnetic in r²SCAN+rVV10, and more weakly so in RPBE, which wasn't checked against a measurement.", "method": "Plane-wave PAW DFT, with a dipole correction, a 3×3 k-mesh and 0.15 eV of Gaussian smearing, from which the energies are extrapolated to none. PBEsol (cutoff 510 eV) chose the structures. r²SCAN+rVV10 (570 eV) and RPBE (510 eV) relaxed those again wherever they give a value, with no wider search. All are on r²SCAN+rVV10's lattice. In the DFT code each final energy had a search for lower electronic states with collinear spins, which doesn't try every magnetic order. There is no spin–orbit, zero-point or thermal term, and no vibrations were calculated. The free atom is in each method's lowest state, which needn't be the real atom's.", "search": "The learned potentials PET-MAD-S v1.6.0 and PET-OMat-S v1.0.0 (with D3) and a third one relaxed 490 random, grown and altered starts, and any that split or came within 4.3 Å of its periodic image was dropped. PBEsol at 450 eV on a 2×2 k-mesh shifted off Γ began to relax 17 of their low structures, and went on with 5, of which 2 had the full settings. A potential also chose some of the relaxations' steps, but every structure here ends on DFT's own forces (at most 0.06 eV/Å, or 0.08 in the other relaxed methods).", "definitions": "A cluster is heaped if an atom sits on top of others, or stands over 1.2 Å above one and clearly further from the slab, so an upright one counts. Any other is called flat, and can be tilted, puckered or even three-dimensional. Either may be a saddle. One under which a bond of the slab has parted counts apart, as reacted. Reactions, alloying and defects weren't searched for. But for their difference, the energies are of the lower of flat and heaped, and a positive binding is a gain.", "known_errors": "This method missed our own marks against measurements. In r²SCAN+rVV10, dimers' binding on metals had a median error of 47% (0.09 eV; always guessing the measured median gives 34%), too strong in 6 of 14, with the right sign in 10 of 11 changes over 0.1 eV. Lone atoms' binding, nearly all on metals, had a median error of 26% (0.53 eV; always guessing the measured median gives 15%), too strong in 21 of 26, with the right sign in 48 of 62 changes over 0.1 eV. Whether the flat cluster of six is the lower gave the observed wetting in 50 of 59 pairs, and wrongly said 'wets' in 9 and 'does not wet' in 0, while guessing that metals alone are wetted gets 50. No nitride, silica or passivated face was among these. A search of twice the effort from another seed, on 25 random pairs of this sort, ended over 0.1 eV lower for 8 of 129 structures and as much higher for 1 (by at most 1.2 eV, or 11% of that one's binding against free atoms). It found 6 forms that the first hadn't, and missed 3. With a denser mesh (and a metal one layer thicker) or a wider sheet, the binding per atom of 12 clusters of four against free atoms moved by at most 0.09 eV (2%). Heaped less flat moved by at most 0.11 eV (10% of its mean size), but for one case whose new search missed the lowest heap, by 2.0 eV.", "doubts": ["Some of these results are doubtful; see the notes after them."], "energies_eV": {"heaped less flat, for the whole cluster (positive if flat is lower)": {"PBEsol": 2.92, "r²SCAN+rVV10": 3.02, "RPBE": 2.85}, "binding per atom, against lone adatoms": {"PBEsol": 0.13, "r²SCAN+rVV10": 0.14, "RPBE": 0.08}, "binding of the last atom, against a lone adatom": {"PBEsol": 0.21, "r²SCAN+rVV10": 0.28, "RPBE": 0.18}, "energy per atom over the bulk metal": {"PBEsol": -1.11, "r²SCAN+rVV10": -1.16, "RPBE": -1.42}, "binding per atom, against free atoms": {"PBEsol": 7.52, "r²SCAN+rVV10": 7.27, "RPBE": 6.25}, "binding against two clusters, of 2 and 2 atoms": {"PBEsol": 0.35, "r²SCAN+rVV10": 0.37, "RPBE": 0.26}}, "agreement_on_the_sign": {"heaped less flat, for the whole cluster (positive if flat is lower)": "all 3 methods agree", "binding per atom, against lone adatoms": "all 3 methods agree"}, "structures_in_PBEsol": {"surface_cell_ang": [[10.35, 0.0], [-5.17, 8.96]], "flat": {"shape": "a line", "raised_atoms": 0, "distances_between_neighbours_ang": [2.82, 2.86, 2.86], "each_atom's_nearest_in_the_slab_ang": ["Ti 2.44, Ti 2.47, Ti 2.66", "Ti 2.47, Ti 2.55, Ti 2.63", "Ti 2.47, Ti 2.55, Ti 2.63", "Ti 2.44, Ti 2.47, Ti 2.65"], "heights_over_the_clean_slab's_highest_atom_but_H_ang": [1.87, 1.91, 1.91, 1.87], "largest_move_of_a_slab_atom_but_H_ang": 0.07, "bader_charge_e": -3.87, "atoms'_Hirshfeld_moments_muB": [0.0, 0.0, 0.0, 0.0], "moment_of_the_cell_muB": 0.0, "work_function_eV": 4.32, "binding_within_the_cluster_lifted_off_and_frozen_eV": 7.02, "binding_of_that_frozen_cluster_to_the_slab_eV": 23.05, "distance_to_its_periodic_image_ang": 5.2, "atoms_from_its_middle_ang": ["Pt -0.02 4.26 -0.02", "Pt 0.02 1.41 0.02", "Pt 0.02 -1.41 0.02", "Pt -0.02 -4.26 -0.02"], "nearest_slab_atoms_ang": ["Ti -1.59 -4.48 -1.87", "Ti -1.59 4.48 -1.87", "Ti -1.59 -1.49 -1.85", "Ti -1.59 1.50 -1.85", "Ti 0.95 2.97 -1.88", "Ti 0.95 -2.96 -1.88", "Ti 0.96 0.00 -1.88", "Ti 0.95 -5.93 -1.84", "Ti 0.95 5.93 -1.84", "N -0.76 2.99 -3.01", "N -0.77 -2.98 -3.01"]}, "heaped": {"shape": "three-dimensional", "raised_atoms": 1, "distances_between_neighbours_ang": [2.63, 2.63, 2.63, 2.82, 2.82, 2.82], "each_atom's_nearest_in_the_slab_ang": ["Ti 2.50, Ti 2.51, Ti 2.58", "Ti 2.50, Ti 2.50, Ti 2.59", "Ti 2.50, Ti 2.51, Ti 2.58", "Ti 4.29"], "heights_over_the_clean_slab's_highest_atom_but_H_ang": [1.91, 1.91, 1.91, 3.97], "largest_move_of_a_slab_atom_but_H_ang": 0.06, "bader_charge_e": -3.13, "atoms'_Hirshfeld_moments_muB": [0.0, 0.0, 0.0, 0.0], "moment_of_the_cell_muB": 0.0, "work_function_eV": 4.81, "binding_within_the_cluster_lifted_off_and_frozen_eV": 11.58, "binding_of_that_frozen_cluster_to_the_slab_eV": 15.58, "distance_to_its_periodic_image_ang": 8.0, "atoms_from_its_middle_ang": ["Pt -1.63 0.00 -0.52", "Pt 0.81 1.41 -0.51", "Pt 0.81 -1.41 -0.52", "Pt 0.00 0.00 1.55"], "nearest_slab_atoms_ang": ["Ti -0.84 -1.46 -2.39", "Ti -0.84 1.46 -2.39", "Ti 1.69 0.00 -2.39", "Ti -3.41 0.00 -2.38", "Ti 1.71 -2.96 -2.38", "Ti 1.71 2.96 -2.38"]}}, "lone_adatom": {"binding_against_the_free_atom_eV": {"PBEsol": 7.39, "r²SCAN+rVV10": 7.12, "RPBE": 6.17}, "in_PBEsol": {"each_atom's_nearest_in_the_slab_ang": ["Ti 2.49, Ti 2.49, Ti 2.49"], "heights_over_the_clean_slab's_highest_atom_but_H_ang": [1.86], "largest_move_of_a_slab_atom_but_H_ang": 0.05, "bader_charge_e": -1.11, "atoms'_Hirshfeld_moments_muB": [0.0], "moment_of_the_cell_muB": 3.6, "work_function_eV": 4.47}}, "free_atom's_unpaired_electrons": {"PBEsol": 2.0, "r²SCAN+rVV10": 2.0, "RPBE": 2.0}, "bulk_metal_cohesive_energy_eV": {"PBEsol": 6.41, "r²SCAN+rVV10": 6.11, "RPBE": 4.83}, "clean_slab_in_PBEsol": {"work_function_eV": 4.6}, "other_runs": "Those of the lone adatom, the clean slab and the other references are in this pair's record of two atoms, and each smaller cluster's in its own.", "notes_on_the_results": {"doubts": ["Under the lone adatom, the slab's own moment changed by -4 μB in PBEsol.", "Under the flat cluster of 3, the slab's own moment changed by -7 μB in PBEsol.", "Under the flat cluster, the slab's own moment changed by -7 μB in PBEsol.", "Under the heaped cluster, the slab's own moment changed by -7 μB in PBEsol.", "With 4 Pt a learned potential gave a lower structure that came too near its periodic image, such as an endless chain, so a larger cell may hold a lower and longer shape.", "The program questioned the state or energy of the flat cluster of 3 in r²SCAN+rVV10 (unconfirmed_state) and the free atom in PBEsol (fractionally_occupied_shell).", "The clean slab is magnetic in PBEsol, r²SCAN+rVV10 and RPBE, which may be an artefact, and the energies there include whatever of that magnetism the metal quenches."]}, "run_times": ["relaxations with a learned potential, and not DFT, 5 runs (100 atoms): 1 to 16 s each on one shared H100.", "search for a cluster's structures on the learned potential PET-MAD-S v1.6.0 (100 atoms): 381 s on 8 vCPUs (Intel Xeon).", "search for a cluster's structures on the learned potential PET-OMat-S v1.0.0 (100 atoms): 263 s on 8 vCPUs (AMD EPYC).", "PBEsol points of a first look at a cluster, in the DFT code, 9 runs (100 atoms): 84 to 178 s each on 16 vCPUs (AMD EPYC, Intel Xeon).", "PBEsol points of a first look at a cluster (first steps chosen on PET-MAD-S v1.6.0, corrected to them), in the DFT code, 5 runs (100 atoms): 116 to 207 s each on 16 vCPUs (AMD EPYC, Intel Xeon).", "PBEsol points of a first look at a cluster (first steps chosen on PET-OMat-S v1.0.0, corrected to them), in the DFT code, 3 runs (100 atoms): 106 to 312 s each on 16 vCPUs (AMD EPYC, Intel Xeon).", "PBEsol points that relax a cluster, in the DFT code, 2 runs (100 atoms): 52 to 63 s each on 16 vCPUs (AMD EPYC).", "PBEsol points that relax a cluster (first steps chosen on PET-MAD-S v1.6.0, corrected to them), in the DFT code (100 atoms): 518 s on 16 vCPUs (AMD EPYC).", "PBEsol points that relax a cluster, with the search for lower states (first steps chosen on PET-OMat-S v1.0.0, corrected to them), in the DFT code (100 atoms): 268 s on 32 vCPUs (AMD EPYC).", "PBEsol points that relax a cluster, with the search for lower states (first steps chosen on PET-MAD-S v1.6.0, corrected to them), in the DFT code (100 atoms): 315 s on 32 vCPUs (AMD EPYC).", "r²SCAN+rVV10 points that relax a cluster, with the search for lower states (first steps chosen on PET-OMat-S v1.0.0, corrected to them), in the DFT code (100 atoms): 936 s on 32 vCPUs (Intel Xeon).", "RPBE points that relax a cluster, with the search for lower states (first steps chosen on PET-OMat-S v1.0.0, corrected to them), in the DFT code (100 atoms): 298 s on 32 vCPUs (AMD EPYC).", "PBEsol single points of a cluster lifted off its slab, with the search for lower states, in the DFT code, 2 runs (4 atoms): 103 to 108 s each on 8 vCPUs (Intel Xeon).", "r²SCAN+rVV10 points that relax a cluster, with the search for lower states (first steps chosen on PET-MAD-S v1.6.0, corrected to them), in the DFT code (100 atoms): 971 s on 32 vCPUs (AMD EPYC).", "RPBE points that relax a cluster, with the search for lower states (first steps chosen on PET-MAD-S v1.6.0, corrected to them), in the DFT code (100 atoms): 621 s on 32 vCPUs (Intel Xeon)."]}